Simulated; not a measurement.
{"property": "segregation of a dopant, solute or vacancy to a planar fault", "host": "CdTe", "host_structure": "zinc-blende", "fault": "coherent twin boundary on (1 1 1)", "guest": "Mg on a site of Cd, neutral", "series": ["Guests on sites of Cd at the coherent twin boundary on (1 1 1) in zinc-blende CdTe"], "definition": "A segregation energy is that of the cell with the guest at a site, less that with it at the reference, 9.0 Å from the fault's middle. A negative one means that the fault binds the guest. The twin is a rotated one, which keeps the crystal's polarity. The record is for this charge alone, which needn't be the stable one.", "method": "r²SCAN, with plane waves and PAW, in a fixed periodic cell of 240 sites, in which the faults lie 19 Å apart and the guest 16.1 Å from its images. The learned potential PET-MAD, which knows no charge, relaxed 20 starts, with the guest or its neighbours pushed off each site. r²SCAN relaxed every atom, from each ideal site, shaken and without symmetry. The plane waves faded out smoothly about a cutoff of 390 eV, with Gaussian smearing of 0.01 eV, and energies are taken to zero width. The k-mesh was 2×2×1, shifted off Γ. The DFT code's search for lower electronic states ran on each final structure, and included magnetic ones. HSE06 and PBEsol repeated the main sites as single points on r²SCAN's structures, at 300 and 300 eV. The structures were scaled by 0.990 for PBEsol, which brings the pure host to that functional's own volume. There is no spin–orbit coupling, and no vibration or temperature. Neighbours are listed out to 3.46 Å, or to 1.22 times the nearest one's distance if that is more.", "known_errors": "No segregation energy has been checked against a measurement. Wider or longer cells moved ten guests' energies by 0.003 eV (3%) on average, and at most by 0.019. A search with about three times the starts, and harder shakes, changed one of 32 cases drawn at random by over 0.01 eV: an interstitial H, by 0.08. None of those guests had a lone pair.", "segregation_energy_on_the_site_nearest_the_fault's_middle_eV": {"r2SCAN": -0.002, "HSE06": -0.001, "PBEsol": -0.003}, "agreement": "Every method is within 0.01 of zero.", "lowest_site_near_the_fault": {"height_ang": 2.37, "segregation_energy_eV": {"r2SCAN": -0.003, "HSE06": -0.004, "PBEsol": -0.005}}, "sites": [{"height_ang": -1.42, "segregation_energy_eV": {"r2SCAN": -0.002, "HSE06": -0.001, "PBEsol": -0.003}, "r2SCAN": {"without_the_guest": {"stacking": "hexagonal", "neighbours_ang": "4 Te at 2.842", "bader_charge_e": 0.62}, "neighbours_ang": "4 Te at 2.805", "move_off_the_site_ang": 0.0, "bader_charge_e": 1.6, "gap_on_a_mesh_that_misses_the_band_edges_eV": 1.78}}, {"height_ang": 2.37, "segregation_energy_eV": {"r2SCAN": -0.003, "HSE06": -0.004, "PBEsol": -0.005}, "r2SCAN": {"without_the_guest": {"stacking": "cubic", "neighbours_ang": "4 Te at 2.840", "bader_charge_e": 0.62}, "neighbours_ang": "4 Te at 2.803", "move_off_the_site_ang": 0.01, "bader_charge_e": 1.6, "gap_on_a_mesh_that_misses_the_band_edges_eV": 1.78}}, {"height_ang": -5.21, "segregation_energy_eV": {"r2SCAN": -0.001}, "r2SCAN": {"without_the_guest": {"stacking": "cubic", "neighbours_ang": "4 Te at 2.840", "bader_charge_e": 0.62}, "neighbours_ang": "4 Te at 2.802", "move_off_the_site_ang": 0.0, "bader_charge_e": 1.6, "gap_on_a_mesh_that_misses_the_band_edges_eV": 1.78}}, {"height_ang": 6.16, "segregation_energy_eV": {"r2SCAN": 0.0}, "r2SCAN": {"without_the_guest": {"stacking": "cubic", "neighbours_ang": "4 Te at 2.840", "bader_charge_e": 0.62}, "neighbours_ang": "4 Te at 2.802", "move_off_the_site_ang": 0.0, "bader_charge_e": 1.6, "gap_on_a_mesh_that_misses_the_band_edges_eV": 1.78}}, {"height_ang": -9.0, "role": "the reference", "stands_at_eV": 0.0, "r2SCAN": {"without_the_guest": {"stacking": "cubic", "neighbours_ang": "4 Te at 2.840", "bader_charge_e": 0.62}, "neighbours_ang": "4 Te at 2.802", "move_off_the_site_ang": 0.0, "bader_charge_e": 1.6, "gap_on_a_mesh_that_misses_the_band_edges_eV": 1.78}}], "change_in_the_fault's_energy_for_each_percent_of_those_sites_mJ_per_m2": {"about": "It's an estimate for dilute guests spread at random, with no segregation. One part sums the energies on the 3 atomic planes of Cd nearest the fault, and is uncertain by about 0.1, from the reference alone. The other is from the fault's own stress, as each per cent changes the lattice by −0.014%, taken as alike along all axes.", "r2SCAN": -0.1, "its_parts": {"from_the_sites": -0.1, "from_the_lattice": 0.0}}, "relaxation_volume_at_the_reference_from_the_cell's_pressure_r2SCAN_ang3": -3.0, "clean_fault_r2SCAN": {"energy_mJ_per_m2": 4.6, "expansion_along_the_normal_ang": 0.01, "volume_for_each_site_ang3": 35.27}, "perfect_crystal_r2SCAN": {"space_group": "F-43m (216)", "unstrained_cell_to_which_the_indices_refer": {"a_ang": 6.558, "b_ang": 6.558, "c_ang": 6.558, "alpha": 90.0, "beta": 90.0, "gamma": 90.0}, "bulk_modulus_at_fixed_shape_and_sites_GPa": 40, "unstrained_gap_eV": 1.17}, "structures_r2SCAN": {"about": "The atoms are those nearest the guest, in Å from it, with z along the fault's normal.", "cell_ang": [[13.911, -8.031, 0.0], [0.0, 16.063, 0.0], [0.0, 0.0, 37.88]], "at_a_height_of_-1.42_ang": ["Mg 0.000 0.000 0.000", "Te 2.287 1.321 -0.941", "Te -0.001 -2.641 -0.941", "Te -2.288 1.321 -0.940", "Te 0.000 0.000 2.807", "Cd 2.311 -4.009 -0.007", "Cd 2.316 4.007 -0.006", "Cd 4.628 0.003 -0.006", "Cd -2.312 -4.010 -0.005", "Cd -4.629 0.003 -0.006", "Cd -2.317 4.007 -0.006", "Cd 2.312 1.335 3.783", "Cd 0.000 -2.669 3.783", "Cd -2.312 1.334 3.783", "Cd -2.317 1.337 -3.781", "Cd 2.316 1.338 -3.783", "Cd 0.000 -2.674 -3.783"], "at_the_reference": ["Mg 0.000 0.000 0.000", "Te 0.000 0.000 2.802", "Te 2.288 1.321 -0.933", "Te 0.000 -2.642 -0.933", "Te -2.289 1.321 -0.933", "Cd -2.316 1.337 -3.774", "Cd 2.316 1.337 -3.776", "Cd -2.311 -1.334 3.780", "Cd 2.311 -1.334 3.780", "Cd 0.000 -2.674 -3.776", "Cd 0.000 2.668 3.780", "Cd 2.317 4.007 -0.002", "Cd 4.628 0.003 -0.003", "Cd -2.312 -4.010 -0.002", "Cd 2.311 -4.009 -0.003", "Cd -4.628 0.003 -0.003", "Cd -2.317 4.007 -0.002"]}, "run_times": ["r²SCAN relaxation of the perfect crystal, in the DFT code (2 atoms): 9 s on 8 vCPUs (AMD EPYC).", "r²SCAN relaxation of a fault, with single points of it and of the perfect crystal, in the DFT code (20 atoms): 92 s on 16 vCPUs (AMD EPYC).", "a search of a guest's sites and forms on the learned potential PET-MAD (240 atoms): 114 s on 16 vCPUs (AMD EPYC).", "r²SCAN runs of the wide cell without a guest, in the DFT code, 2 runs (240 atoms): 126 to 356 s each on 16 vCPUs (AMD EPYC, Intel Xeon 6975P-C).", "r²SCAN relaxation and single point of a guest at one site, in the DFT code, 5 runs (240 atoms): 34 to 38 s each on one H100.", "HSE06 single points on r²SCAN's structures, in the DFT code (240 atoms): 168 s on one H100.", "PBEsol search for the perfect crystal's volume, in the DFT code (2 atoms): 4 s on 8 vCPUs (AMD EPYC).", "PBEsol single points on r²SCAN's structures, in the DFT code, 3 runs (240 atoms): 461 to 738 s each on 16 vCPUs (Intel Xeon, Intel Xeon 6975P-C, Intel Xeon Platinum 8488C)."]}